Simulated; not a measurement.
{"material": "P-3m1 HfSe₂(0001) on F-43m BP(111)B", "family": "junctions of semiconductors and insulators", "design": {"substrate": "BP", "film": "HfSe2", "fit": 1}, "method": "One abrupt interface between two stoichiometric slabs in vacuum, at 0 K, with the film strained to the substrate. Each crystal was relaxed beforehand in r²SCAN+rVV10 in VASP. The learned potential PET-MAD ranked its faces and endings, and with D3 chose the arrangement, and but for a ferromagnet set the film's thinning and inner displacements and each slab's far face, which DFT holds as they are. r²SCAN+rVV10 in our DFT code (PAW, 480 eV, dipole correction) relaxed up to 6 Å on each side of the interface, and the same atoms of each slab alone, for up to three pairs of endings. The values are those of the pair with the highest work of separation less what its two cuts cost in the potential. Band edges are those of the unstrained bulk crystals in HSE06, plus any spin–orbit shift from r²SCAN in VASP, lined up by the atoms' potentials in each slab's middle, and followed to the interface along any field there.", "check_against_measurements": {"summary": "The valence offsets were compared with published measurements on 103 pairs, whatever face was measured, and the conduction offsets on 40, many of them derived from measured gaps. They were 0.91 and 0.93 eV off (root mean square). Half of the valence offsets were within 0.38 eV, but 19 missed by over 1 eV, and the worst by 3.9 eV. Sorted afterwards, those with a face that is said to be made neutral by a partly filled plane, or with a warning of a field, did no better than predicting no change, and those with a gap of over 6 eV were about 1.2 eV off. The work and the dipole are unchecked. About a fifth of the library was added after this comparison: most of its magnets, ordered alloys and semimetals, every crystal of over 24 atoms, and those with Pr, Nd or a noble gas.", "properties": {"valence offset": {"bar": "missed, with a mean error in a change of 0.92 eV, against a bar of 0.35 and 1.76 for predicting no change", "least_change_taken_as_resolved": "0.95 eV"}, "conduction offset": {"bar": "missed, with a mean error in a change of 0.70 eV, against a bar of 0.35 and 1.42 for predicting no change", "least_change_taken_as_resolved": "0.95 eV"}}}, "known_limit": "Where a line on other endings gives only their values, their warnings weren't printed. Such an ending may have a field, charge in its bands, next to no gap or rearranged atoms, as about half of those in a test of junctions did. Our DFT code often warns that a k-mesh, which is shifted off Γ, lacks the crystal's symmetry. For 107 bulk crystals with that warning, the HSE06 gaps were within 0.1 eV of VASP's. Its effect on the slabs is untested.", "warnings": ["Nothing tests whether the two crystals would react, or whether this interface could be grown. Other faces, endings or oxygen contents can give very different values."], "caution": "Some of these results are doubtful; see the notes after them.", "substrate": {"formula": "BP", "space_group": "F-43m", "lattice_lengths_A": [4.527, 4.527, 4.527], "face": "(111)B", "cells_in_the_ending": 4, "outer_planes_before_relaxing": "B, P₄ at 2.0 Å, B₄ at 2.6 Å", "hse06_gap_eV": 1.95, "spin_orbit_coupling_included": false, "bare_ionisation_energy_eV": 5.72, "bare_electron_affinity_eV": 3.77}, "film": {"formula": "HfSe2", "space_group": "P-3m1", "lattice_lengths_A": [3.755, 3.755, 6.19], "face": "(0001)", "cells_in_the_ending": 1, "outer_planes_before_relaxing": "Se, Hf at 1.6 Å", "hse06_gap_eV": 1.0, "spin_orbit_coupling_included": true, "bare_ionisation_energy_eV": 5.8, "bare_electron_affinity_eV": 4.8}, "fit": "3 cells of HfSe₂(0001) on 4 of BP(111)B, with [01-10] along [10-1], in 35.5 Å² and 108 atoms; the film is strained by −1.6% and −1.6% in the plane and +1.5% along its normal", "values": {"valence_offset_eV": -0.25, "conduction_offset_eV": -1.2, "work_of_separation_J_per_m2": 0.36, "shortest_distance_across_A": 2.16, "interface_dipole_eV": -0.17, "alignment": "staggered (type II), with the lower conduction edge in HfSe₂ and the higher valence edge in BP"}, "standard_errors": {"valence_offset_eV": 0.08, "conduction_offset_eV": 0.08}, "definitions": {"valence_offset_eV": "The film's valence edge less the substrate's.", "conduction_offset_eV": "The film's conduction edge less the substrate's.", "work_of_separation_J_per_m2": "The energy to part the interface into two relaxed slabs, with the film still strained.", "shortest_distance_across_A": "The shortest distance between an atom of the substrate and one of the film.", "interface_dipole_eV": "How far joining raises the film's levels against the substrate's, from where a common vacuum level puts them.", "standard_errors": "Rough allowances for tied endings, a field in a slab or charge in r²SCAN's bands. They aren't statistical, and leave out the method's own error."}, "search": ["the learned potential PET-MAD, with D3's dispersion, relaxed 32 placings of 2 pairs of endings, and has a work of separation of 0.52 J/m² for this one", "BP(111)B is made neutral by a partly filled outer plane, and ends, before relaxing and in 4 cells of its face, in B, P₄ at 2.0 Å, B₄ at 2.6 Å", "HfSe₂ ends, before relaxing and in one cell of its face, in Se, Hf at 1.6 Å"], "other_endings": ["in the same DFT with BP ending in P₃, B₄ at 0.7 Å, P₄ at 2.6 Å, which ranks 0.05 J/m² behind: valence offset +0.30 eV, conduction offset −0.66 eV, dipole −0.35 eV and work of separation 0.32 J/m²"], "bonding": "shortest distance across 2.16 Å (Se–B, the film's atom first); contacts within 1.17 times their covalent radii and 0.7 Å of both atoms' shortest: Se–B 2.8 per nm² at 2.16 Å", "structure": {"cell_A": [[6.402, 0.0, 0.0], [-3.201, 5.544, 0.0], [0.0, 0.0, 60.48]], "symbols": "B B B P P P P B B B B P P P P B B B B P P P P B B B B P P P P B B B B P P P P B B B B P P P P B B B B P P P P B B B B P P P P B B B B P P P P B Se Hf Se Se Hf Se Se Hf Se Se Hf Se Se Hf Se Se Hf Se Se Hf Se Se Hf Se Se Hf Se Se Hf Se Se Hf Se Se Hf Se", "substrate_atoms": 72, "positions_from_the_learned_potential_A": [[-1.55, 2.75, 7.12], [0.0, 0.06, 7.13], [1.55, 2.75, 7.12], [1.67, 0.9, 7.3], [-0.0, 3.78, 7.3], [4.74, 0.89, 7.3], [3.2, 3.7, 7.36], [0.0, 3.71, 9.34], [1.61, 0.92, 9.34], [3.2, 3.7, 9.4], [4.8, 0.92, 9.34], [3.2, 1.84, 10.0], [1.6, 4.63, 10.0], [0.0, 1.85, 9.99], [-1.59, 4.62, 10.0], [1.6, 4.62, 11.96], [3.2, 1.85, 11.96], [-1.6, 4.62, 11.96], [0.0, 1.85, 11.96], [-1.6, 2.77, 12.61], [-0.0, 0.0, 12.61], [1.6, 2.77, 12.61], [3.2, 0.0, 12.61], [0.0, 0.0, 14.57], [4.8, 2.77, 14.57], [3.2, 0.0, 14.57], [1.6, 2.77, 14.57], [0.0, 3.7, 15.23], [1.6, 0.92, 15.23], [3.2, 3.7, 15.23], [4.8, 0.92, 15.23], [1.6, 0.92, 17.19], [-0.0, 3.7, 17.19], [4.8, 0.92, 17.19], [3.2, 3.7, 17.19], [1.6, 4.62, 17.84], [3.2, 1.85, 17.84], [-1.6, 4.62, 17.84], [0.0, 1.85, 17.84], [3.2, 1.85, 19.8], [1.6, 4.62, 19.8], [-0.0, 1.85, 19.8], [-1.6, 4.62, 19.8], [0.0, 0.0, 20.46], [4.8, 2.77, 20.46], [3.2, 0.0, 20.46], [1.6, 2.77, 20.46], [-1.6, 2.77, 22.42], [-0.0, 0.0, 22.42], [1.6, 2.77, 22.42], [3.2, 0.0, 22.42], [1.6, 0.92, 23.07], [-0.0, 3.7, 23.07], [4.8, 0.92, 23.07], [3.2, 3.7, 23.07], [-0.02, 3.68, 25.02], [1.6, 0.92, 25.06], [3.21, 3.68, 25.02], [4.8, 0.94, 25.02], [3.19, 1.84, 25.73], [1.59, 4.62, 25.52], [0.0, 1.84, 25.73], [-1.61, 4.62, 25.73], [1.6, 4.61, 27.37], [3.23, 1.86, 27.76], [-1.61, 4.58, 27.76], [-0.04, 1.86, 27.75], [4.79, 2.77, 28.34], [3.1, 5.49, 28.31], [1.59, 2.87, 28.31], [0.09, 5.49, 28.31], [1.59, 4.61, 29.38], [0.52, 2.74, 53.36], [2.66, 2.73, 51.78], [1.59, 0.89, 50.2], [0.52, 2.73, 47.1], [2.66, 2.73, 45.52], [1.59, 0.88, 43.93], [0.52, 2.73, 40.82], [2.66, 2.73, 39.23], [1.59, 0.88, 37.65], [0.55, 2.78, 34.6], [2.7, 2.7, 33.05], [1.59, 0.91, 31.41], [3.72, 4.59, 53.36], [-0.54, 4.58, 51.78], [4.79, 2.74, 50.2], [3.72, 4.58, 47.1], [-0.54, 4.58, 45.52], [4.79, 2.73, 43.93], [3.72, 4.58, 40.82], [-0.54, 4.58, 39.23], [4.79, 2.73, 37.65], [3.69, 4.61, 34.6], [-0.62, 4.59, 33.05], [4.79, 2.76, 31.44], [3.72, 0.89, 53.36], [5.86, 0.88, 51.78], [1.59, 4.58, 50.2], [3.72, 0.89, 47.1], [5.86, 0.89, 45.52], [1.59, 4.58, 43.93], [3.72, 0.89, 40.82], [5.86, 0.89, 39.23], [1.59, 4.58, 37.65], [3.73, 0.87, 34.6], [-0.52, 0.98, 33.05], [1.59, 4.61, 31.47]], "relaxed_positions_A": [[-1.55, 2.75, 7.12], [0.0, 0.06, 7.13], [1.55, 2.75, 7.12], [1.67, 0.9, 7.3], [-0.0, 3.78, 7.3], [4.74, 0.89, 7.3], [3.2, 3.7, 7.36], [0.0, 3.71, 9.34], [1.61, 0.92, 9.34], [3.2, 3.7, 9.4], [4.8, 0.92, 9.34], [3.2, 1.84, 10.0], [1.6, 4.63, 10.0], [0.0, 1.85, 9.99], [-1.59, 4.62, 10.0], [1.6, 4.62, 11.96], [3.2, 1.85, 11.96], [-1.6, 4.62, 11.96], [0.0, 1.85, 11.96], [-1.6, 2.77, 12.61], [0.0, 0.0, 12.61], [1.6, 2.77, 12.61], [3.2, 0.0, 12.61], [0.0, 0.0, 14.57], [4.8, 2.77, 14.57], [3.2, 0.0, 14.57], [1.6, 2.77, 14.57], [0.0, 3.7, 15.23], [1.6, 0.92, 15.23], [3.2, 3.7, 15.23], [4.8, 0.92, 15.23], [1.6, 0.92, 17.19], [0.0, 3.7, 17.19], [4.8, 0.92, 17.19], [3.2, 3.7, 17.19], [1.6, 4.62, 17.84], [3.2, 1.85, 17.84], [-1.6, 4.62, 17.84], [0.0, 1.85, 17.84], [3.2, 1.85, 19.8], [1.6, 4.62, 19.8], [0.0, 1.85, 19.8], [-1.6, 4.62, 19.8], [0.0, 0.0, 20.46], [4.8, 2.77, 20.46], [3.2, 0.0, 20.46], [1.6, 2.77, 20.46], [-1.6, 2.77, 22.42], [0.0, 0.0, 22.42], [1.6, 2.77, 22.42], [3.2, 0.0, 22.42], [1.6, 0.92, 23.07], [0.0, 3.7, 23.07], [4.8, 0.92, 23.07], [3.2, 3.7, 23.07], [-0.02, 3.68, 25.03], [1.6, 0.92, 25.05], [3.22, 3.68, 25.03], [4.8, 0.95, 25.03], [3.2, 1.84, 25.73], [1.6, 4.62, 25.54], [0.0, 1.85, 25.73], [-1.6, 4.62, 25.73], [1.6, 4.62, 27.38], [3.24, 1.87, 27.75], [-1.6, 4.58, 27.75], [-0.04, 1.87, 27.75], [4.8, 2.77, 28.41], [3.11, 5.49, 28.31], [1.6, 2.87, 28.31], [0.08, 5.49, 28.31], [1.6, 4.62, 29.35], [0.53, 2.76, 53.41], [2.66, 2.75, 51.83], [1.59, 0.91, 50.25], [0.52, 2.76, 47.15], [2.66, 2.76, 45.57], [1.59, 0.9, 43.99], [0.52, 2.76, 40.87], [2.66, 2.76, 39.29], [1.59, 0.9, 37.7], [0.57, 2.79, 34.63], [2.72, 2.71, 33.07], [1.59, 0.91, 31.45], [3.73, 4.61, 53.41], [-0.54, 4.6, 51.83], [4.79, 2.76, 50.25], [3.72, 4.6, 47.15], [-0.54, 4.6, 45.57], [4.79, 2.75, 43.99], [3.72, 4.6, 40.87], [-0.54, 4.6, 39.29], [4.79, 2.75, 37.7], [3.68, 4.63, 34.63], [-0.61, 4.58, 33.07], [4.79, 2.76, 31.45], [3.73, 0.91, 53.41], [5.86, 0.9, 51.83], [1.59, 4.61, 50.25], [3.72, 0.91, 47.15], [5.86, 0.91, 45.57], [1.59, 4.6, 43.99], [3.72, 0.91, 40.87], [5.86, 0.91, 39.29], [1.59, 4.6, 37.7], [3.73, 0.86, 34.63], [-0.53, 0.98, 33.07], [1.59, 4.61, 31.5]], "largest_force_eV_per_A": 0.042}, "notes_on_the_results": {"warnings": ["The slab of BP carries a field, by which its levels are put 0.52 eV higher at the interface than in its middle. The values are less sure for that.", "Alone, the slab of BP has states deep in its gap, as a face that isn't fully reconstructed does. Its bare levels, the dipole and the work may therefore be far from a real surface's.", "The joined cell has next to no gap in r²SCAN, so the offsets depend on how the states there are filled.", "The interface has rearranged, moving an atom of B in BP by 2.1 Å. The work includes that, and another search could end elsewhere."]}, "run_times": ["structure search with the learned potential PET-MAD and D3 (108 atoms): 252 s on 16 vCPUs (AMD EPYC).", "r²SCAN+rVV10 potentials and edges of a bulk crystal in our DFT code, 2 runs (2 to 3 atoms): 3 to 6 s each on 16 vCPUs (AMD EPYC, Intel Xeon).", "HSE06 band edges of a bulk crystal in our DFT code, 2 runs (2 to 3 atoms): 6 to 7 s each on 16 vCPUs (AMD EPYC, Intel Xeon).", "r²SCAN+rVV10 relaxation of a slab in our DFT code, 5 runs (36 to 108 atoms): 34 to 469 s each on 16 vCPUs (AMD EPYC, Intel Xeon).", "r²SCAN+rVV10 single point of a slab in our DFT code, 5 runs (36 to 108 atoms): 20 to 199 s each on 16 vCPUs (AMD EPYC, Intel Xeon)."]}